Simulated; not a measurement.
{"film": "amorphous In–Ga–Zn oxide (In:Ga:Zn = 2:1:1)", "defect": "one added Cl", "series": "Added Cl atoms in amorphous In–Ga–Zn oxide (In:Ga:Zn = 2:1:1), from site to site", "method": "Plane-wave PAW DFT in our DFT code, at the one k-point (¼, ¼, ¼) and at the film's own fixed lattice. r²SCAN found the structures, with the middle of a smooth cutoff at 330 eV in the searches and then at 540 eV. HSE06, DD-PBE0 and HISS are single points at those structures, at 510 eV. DD-PBE0 has 1/ε∞ = 0.267 of exact exchange, by the film's calculated ε∞, and HISS is a double range-separated hybrid. An even number of electrons was relaxed without spin, and then tested for a lower magnetic state in r²SCAN, but not in the hybrids. \"HSE06, relaxed\" is no single point, but has each structure converged again in HSE06. At each charge DFT relaxed starting structures about the site. Where a first round of those gave a form of the wanted sort, with an even number of electrons, a learned potential proposed more. The lowest form of that sort was taken, which needn't be the lowest in the cell. Where hops were searched, it then settled, step by step, into any lower minimum that it reaches with its charge kept, either over less than 0.2 eV or, if that minimum is no hop away, by a way no higher than its lowest hop. The film wasn't annealed about it. Only the ion Cl⁻ was searched, between the film's atoms or in the place of an O that it pushes out. The first starts lay within about 3.5 Å of the chosen O, and were followed wherever they relaxed to. A hop moves the defect by over 1.5 Å, or changes which anions are bonded to each other. It keeps its charge all the way, and in r²SCAN has a barrier back of at least 0.15 eV. Ways on which the charge leaves for a band weren't aimed at, and don't count. A move of under 2.5 Å counts only if the ion both loses a metal and gains one. Changing places with an O was hardly searched. A hop may only cross the void that it's in, and leaving that can take several times as much, so the lowest doesn't show how mobile it is. A hop's barrier is r²SCAN's highest saddle over the start, with no zero-point energy or correction for images. Where it has several, those within 0.1 eV of that one were tested too, and some lower ones, as where its prefactor is large. Its rate adds the waiting time over any of them that lengthens the wait by a quarter or more in some method. An untested one may still be the slowest. A rate is along that one way, and counts no time in any minimum but the start. A hop's end may fall further. A single hop may be undone, so these aren't the activation energies of diffusion. Climbing-image nudged elastic bands (NEBs) ran towards the likeliest neighbouring minima. A saddle was sought at each hump, and any that converged was relaxed down both sides, until saddles, or NEBs with no hump, joined the two ends, or a few rounds had run. The lowest hops found are given, with each sort of end in turn. Rates are from harmonic transition-state theory with quantum modes and no thermal expansion, times Skodje and Truhlar's tunnelling factor for a parabolic barrier. A prefactor is one saddle's rate divided by exp(−barrier/kT), so it includes the zero-point energy, which the barrier leaves out. Every method's rate has r²SCAN's prefactor, in which any other mode within 15 cm⁻¹ of zero counts as 15. The modes are the whole cell's, at the lower cutoff. Structures and charges are r²SCAN's. A way that was still unjoined after a few rounds of NEBs was dropped, unless those put it under every joined hop, in which case more were run. In, Ga and Zn count as bonded to O, F or N within 2.65, 2.35 and 2.5 Å, and to Cl within 0.35 more. Two anions are bonded within 2.1 Å, or 2.3 with Cl. A metal's count of O leaves out an added O₂. Its bond to O is broken or made if it passes that length by 0.15 Å on both sides.", "film's_making": "The film is modelled by 8 cubic, periodic and stoichiometric cells of 171 atoms, with no surface and no hydrogen of their own. A learned potential cooled each from a melt, at 10 K/ps from 1,900 to 700 K, at no pressure. r²SCAN relaxed the cells to zero pressure, though a cube keeps a shear stress of about 1 GPa, and aged them: it put a vacancy (neutral, and +2) or a proton at each O, or a hydride beside each metal atom, relaxed, undid that and relaxed again, and kept any form that was over 0.04 eV lower with no O–O or metal–metal bond. A wider search can still find lower ones. A sputtered or ALD film isn't made so, and its structure may differ.", "known_errors": "At 14 sites of seven such defects in two compositions, r²SCAN's search was repeated with about twice the starts and paths. Two, of F and Cl in an O's place, found lower starts and hadn't ended. Of the others' 14 lowest barriers, eight stayed within 0.05 eV, and six fell, by 3 to 23%, so a lower hop is often missed. Converged again in cells four times as large, in r²SCAN at the lower cutoff, 13 barriers moved by 0.06 eV (root mean square; 4% of their mean), and one of them by about 20%. Another, which moves 26 atoms, didn't converge there. At the same structures, 94 r²SCAN barriers, none of them O₂'s, differed in VASP by 0.05 eV (root mean square; 4% of their mean), and the oxide ion's by 9%. Against the RPA at the same structures, 131 barriers of F, Cl, N₂ and the oxide ion differed by 8% in r²SCAN, 4% in HSE06, 5% in DD-PBE0 and 14% in HISS (root mean squares, over their mean of 1.3 eV). These defects' prefactors weren't tested, and nor was the harmonic approximation.", "lab_check": "We know of no measured barrier or rate that is surely this defect's, so these values are unchecked.", "cell": {"atoms": "In36 Ga18 Zn18 O99", "side_Å": 13.0, "film's_density_g/cm³": 6.1}, "site": "cell 4, site 132, an O that was chosen at random, apart from its cell's others", "charges": [{"charge": "−1", "start": {"it_is": "a chloride ion", "its_anions": [{"atom": "Cl", "its_metals_(and_how_many_O_each_has)": "In at 2.42 Å (4 O), Ga at 2.61 Å (5 O)", "Bader_charge_e": -0.66}]}, "search": "21 relaxations at neighbouring places, 34 NEBs and 10 saddles, some of which may be the same", "hops": [{"hop": "Cl moves to another place", "its_move_Å": 4.23, "its_metals": {"kept": "none", "lost": "InGa", "gained": "InZn2"}, "saddles_on_the_way": 1, "film's_change": {"furthest_move": "Cl by 4.23 Å", "move_over_0.5_Å": "1 Cl, 8 O and 2 Zn", "bonds_broken": "1 In–O and 3 Zn–O", "bonds_made": "2 In–O, 1 Ga–O and 1 Zn–O"}, "saddle": {"its_unstable_mode_moves_most": "Cl", "its_anions": [{"atom": "Cl", "its_metals_(and_how_many_O_each_has)": "Zn at 2.59 Å (4 O), In at 2.63 Å (5 O), In at 2.65 Å (5 O), In at 2.99 Å (6 O)", "Bader_charge_e": -0.69}], "atoms_within_3.5_Å_of_the_moving_Cl_xyz": "Cl 0.00 0.00 0.00; Zn 0.86 1.10 2.18; In 0.15 0.96 -2.44; In 0.45 -2.23 1.35; O 1.80 -0.62 1.87; O -1.08 2.31 -1.29; Zn -2.37 1.62 0.11; O -2.89 -0.17 -0.17; In -2.06 -1.83 -1.16; O 1.56 2.17 -1.38; O -0.51 -2.98 -0.34; O -1.29 -0.51 -2.71; O 0.65 2.91 1.34; Ga 0.31 3.34 -0.48", "imaginary_wavenumber_cm⁻¹": 57}, "end": {"it_is": "a chloride ion", "its_anions": [{"atom": "Cl", "its_metals_(and_how_many_O_each_has)": "Zn at 2.37 Å (4 O), Zn at 2.46 Å (3 O), In at 2.67 Å (5 O)", "Bader_charge_e": -0.68}]}, "end_over_the_start_eV": {"r²SCAN": 0.74, "HSE06": 0.85, "DD-PBE0": 0.87, "HISS": 1.03, "HSE06, relaxed": 0.84}, "barrier's_range_across_methods": {"eV": 0.07, "percent_of_their_mean": 6}, "repeats": [{"method": "Exact exchange with RPA correlation in our DFT code, on r²SCAN's orbitals, with a screening cutoff of 200 eV and at the same k-point and structures. The program warns of so coarse a mesh, but in one InGaZnO₄ cell a 2×2×2 one moved a level and two barriers of vacancies or H by under 0.01 eV (about 1% of a barrier)."}], "zero-point_change_eV": 0.0, "rates": {"100 °C": {"prefactor_THz": 8.3, "log10_of_the_rate_per_second": {"r²SCAN": -2.9, "HSE06": -3.3, "DD-PBE0": -3.3, "HISS": -3.9, "HSE06, relaxed": -3.1}, "range_in_decades": 1.0}, "250 °C": {"prefactor_THz": 8.6, "log10_of_the_rate_per_second": {"r²SCAN": 1.6, "HSE06": 1.4, "DD-PBE0": 1.4, "HISS": 1.0, "HSE06, relaxed": 1.5}, "range_in_decades": 0.7}, "400 °C": {"prefactor_THz": 8.7, "log10_of_the_rate_per_second": {"r²SCAN": 4.2, "HSE06": 4.0, "DD-PBE0": 3.9, "HISS": 3.6, "HSE06, relaxed": 4.1}, "range_in_decades": 0.5}}}], "barriers_of_the_other_hops_that_were_found,_in_r²SCAN_at_the_lower_cutoff_eV": [2.91, 3.2]}], "note_on_the_runs": "A run of rough relaxations has up to four, with the time of all and the steps of the longest.", "run_times": ["rough r²SCAN relaxations of a search, in our DFT code, 6 runs (172 atoms): 447 to 920 s each on 4 vCPUs (AMD EPYC, Intel Xeon).", "rough r²SCAN bands, with their saddles and descents, in our DFT code, 34 runs (172 atoms): 301 to 4,778 s each on 4 vCPUs (AMD EPYC, AMD EPYC 9755, Intel Xeon).", "r²SCAN relaxation and single point, in our DFT code, 2 runs (172 atoms): 271 to 287 s each on 8 vCPUs (AMD EPYC 9755).", "single points in HSE06, DD-PBE0, HISS, with the search for lower states, in our DFT code, 3 runs (172 atoms): 40 to 41 s each on one H100.", "HSE06 relaxation and single point, in our DFT code, 2 runs (172 atoms): 29 to 32 s each on one H100.", "the whole cell's rough r²SCAN force constants, by finite differences, in our DFT code, 3 runs (172 atoms): 203 to 244 s each on one H100.", "r²SCAN saddle search and single point, in our DFT code (172 atoms): 340 s on 8 vCPUs (AMD EPYC 9755).", "HSE06 saddle search and single point, in our DFT code (172 atoms): 35 s on one H100.", "single point with r²SCAN, then the RPA, in our DFT code, 2 runs (172 atoms): 99 to 110 s each on one H100."]}